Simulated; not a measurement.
{"property": "local vibrational modes of a defect", "host": "α-quartz SiO₂", "formula": "SiO2", "defect": "Mg on a site of Si paired with N on a site of O", "symbol": "Mg_Si–N_O", "charge": "+2", "space_group_of_the_host": "P3_221", "series": ["Local modes of N on a site of O paired with another defect, in α-quartz SiO₂", "Local modes of Mg_Si–N_O in α-quartz SiO₂, by charge", "Local modes of Mg_Si–N_O(+2) across hosts"], "method": "Every value is calculated by DFT, and not measured, in the plane-wave PAW program VASP 6.6.1, and is in the meta-GGA r²SCAN unless it's under another method's name. The cell has 72 sites, on the lattice of r²SCAN in our DFT code, with one mean-value k-point, a cutoff of 500 eV and the PAW files Mg, N_GW_new, O_GW_new and Si. Its charge has a uniform background, and its forces no correction for that. Each run began with a rough one in PBEsol, from neutral atoms, whose mismatch in charge can set off a BRMIX warning there. The form and spin that it starts from were the lowest at this charge in HSE06, in a search of many sites, shapes and spins in our DFT code, on an earlier build, in which this charge is stable for some Fermi levels. That leaves out states whose carrier spreads into the host's bands. Such a search misses a lower form in about 4% of cases. r²SCAN relaxed that start, and moved the light atom (N#1) by ±0.02 Å along three axes. The other force constants began as the perfect supercell's in r²SCAN, with guessed springs for new bonds. Those that a local mode needs were then calculated, by further moves along it, until at least 95% of it lay along calculated moves. That analysis is by our own code. To compare methods, the screened hybrid HSE06 and the GGAs PBEsol and RPBE were each set to relax the defect in that cell, and to move it there along the highest of those modes, up to three (only the highest of a degenerate set), allowing for a small change in their shape. All keep that one lattice. Each method's own would change its values. There is no dispersion term, spin–orbit coupling, temperature or zero-point expansion of the lattice.", "lab_check": "For modes of heavier atoms, r²SCAN passed a check against 45 measured lines in semiconductors, with none in an oxide. It found no mode for one. Its harmonic values of the rest were 2.0% off on average and 9% at worst, and its changes between defects in one host were 8% off, with the right sign in 269 of the 270 that were over 3%. HSE06 was about 2% off, and PBEsol and RPBE 3 to 4% too low. Over both H and heavier atoms, 45 isotope shifts were 4.6% off. Most of the measured lines were read in abstracts, reviews and tables, and no mode in a gap of the host's bands was among them.", "known_error": "In 95 defects in oxides, nitrides and other crystals with wide gaps, a cell of about twice this size changed local modes by 0.5% on average and 2.6% at most, but for one that relaxed otherwise. A 2×2×2 k-mesh changed those of about 120 defects by 0.2% on average and 3% at most. Harder PAW files at 950 eV changed 115 defects' modes by 0.5% on average and 7% at most. Moving every atom changed three defects' by at most 0.2%. A mode near a band's edge can count as local in one cell and not in another, and one can be missed if it's weakly localised, above all in a gap, or if it lies mostly on a displaced neighbour. Under 1,000 cm⁻¹ HSE06's values, which come from its forces, are now and then rough. ", "definitions": "A local mode here lies outside the perfect crystal's phonon bands (over 1% above their top, or in a gap and 2.5% clear of them), and has at least 30% of its kinetic energy on the light atoms and their neighbours. The defect's other atoms may have modes of their own, which are given apart, and only where they were calculated and lie over 2% above the bands. The point group is that of the atoms within about 3 Å of the defect, to 0.05 Å. Modes that it makes degenerate are given as one, at their mean, since the cell's shape and its k-points can split them, and can lower the point group too. Wavenumbers are harmonic unless they're called anharmonic, and are for each element's commonest isotope. Whether a mode shows in infrared absorption or Raman scattering isn't calculated. A light atom's force constants and own wavenumbers are with every other atom held, along its three principal axes, and aren't lines of a spectrum. Its quartiles are those of the wavenumbers among which its kinetic energy along that axis is shared once all atoms move. Inside the host's bands these are rough, since they rest mostly on the perfect crystal's force constants, and are no sharp lines. A small v is a vacancy.", "structure_in_r²SCAN": {"shape": "One Mg lies between the sites, with 4 O at 1.83 to 2.21 Å. One N lies between the sites, with 2 O at 1.28 to 1.60 Å. A 2-fold site of O is empty, 3.12 Å from the Mg and 1.57 Å from the N. A 4-fold site of Si is empty, 2.09 Å from the Mg and 1.04 Å from the N. The two empty sites are 1.62 Å apart. Those two atoms are 2.90 Å apart.", "point_group": "C1", "atoms_Å": {"N#1": "0.000 0.000 0.000", "O#2": "-0.127 -0.171 1.266", "O#3": "0.189 1.567 -0.244", "Mg#4": "2.116 1.976 -0.079"}, "largest_force_left_eV/Å": 0.008}, "electrons_in_r²SCAN": {"net_spin_μB": 1, "moments_in_the_atoms'_spheres_μB": {"N#1": 0.62, "O#2": 0.12}, "least_gap_within_one_spin_at_the_k_point_eV": 3.24, "energies_of_other_net_spins_above_it_unrelaxed_eV": {"3 μB": 4.6}}, "top_of_the_host's_phonon_bands_in_r²SCAN": "1226 cm⁻¹, from the force constants of a perfect cell of 144 sites. Those lack the long-range field of the longest longitudinal optical waves, which may lie higher, or in a gap. Without that field a gap among the optical bands can also close, and a mode in it then isn't listed.", "local_modes": [{"r²SCAN_wavenumber_cm⁻¹": 1270, "degeneracy": 1, "lies": "4% above the host's phonon bands, but so near them that the longest longitudinal optical waves, which the cell lacks, may reach it", "motion": "It mainly stretches O#2–N#1.", "shares_of_its_kinetic_energy": {"N#1": 0.45, "O#2": 0.39, "O#3": 0.02}, "moves_for_a_longest_of_1": {"N#1": "0.09 -0.11 -0.99", "O#2": "-0.15 -0.06 0.86", "O#3": "0.01 0.20 -0.03"}, "changes_of_bonds_with_those_moves": {"N#1–O#2": 1.84, "N#1–O#3": 0.14}, "direction_of_N#1's_move": "8° from the c axis", "isotopes_in_r²SCAN": [{"change": "¹⁵N in place of ¹⁴N at N#1", "wavenumber_cm⁻¹": 1251, "shift_cm⁻¹": -18.3}, {"change": "¹⁸O in place of ¹⁶O at O#2", "wavenumber_cm⁻¹": 1243, "shift_cm⁻¹": -26.2}], "by_method_cm⁻¹": {"r²SCAN": 1270, "HSE06": 1263, "PBEsol": 1257, "RPBE": 1288}, "methods'_range_as_%_of_their_mean": 2.4}], "light_atoms_in_r²SCAN": [{"atom": "N#1", "neighbours_Å": {"O#2": 1.284, "O#3": 1.597}, "angle_between_them_°": 107, "principal_axes": [{"axis": "-0.10 0.19 0.98", "force_constant_eV/Å²": 46.5, "own_wavenumber_cm⁻¹": 950, "quartiles_cm⁻¹": [310, 1140, 1270]}, {"axis": "0.16 0.97 -0.17", "force_constant_eV/Å²": 11.0, "own_wavenumber_cm⁻¹": 462, "quartiles_cm⁻¹": [180, 310, 580]}, {"axis": "0.98 -0.14 0.12", "force_constant_eV/Å²": 3.44, "own_wavenumber_cm⁻¹": 258, "quartiles_cm⁻¹": [200, 240, 280]}]}], "bonds_by_method_Å": {"N#1–O#2": {"r²SCAN": 1.284, "HSE06": 1.3, "PBEsol": 1.292, "RPBE": 1.274}}, "host_crystal": {"primitive_cell_Å": ["4.9192 0.0000 0.0000", "-2.4596 4.2602 0.0000", "0.0000 0.0000 5.4160"], "supercell_matrices": {"72 sites": [[-1, -2, -1], [1, 2, -1], [2, 0, -1]]}}, "run_times": ["r²SCAN relaxation, force constants and local modes, in VASP, in the small cell (72 atoms): 4,041 s on 16 vCPUs (Intel Xeon).", "HSE06 relaxation and displacements, in VASP, in the small cell (72 atoms): 4,703 s on 32 vCPUs (AMD EPYC).", "PBEsol relaxation and displacements, in VASP, in the small cell (72 atoms): 1,392 s on 16 vCPUs (AMD EPYC).", "RPBE relaxation and displacements, in VASP, in the small cell (72 atoms): 1,541 s on 16 vCPUs (AMD EPYC).", "r²SCAN single point at another spin, in VASP, in the small cell (72 atoms): 201 s on 16 vCPUs (AMD EPYC)."]}